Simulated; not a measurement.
{"material": "amorphous Si₄₈Sr₄₀Ta₁₂ oxynitride with 14% N", "family": "silicate, aluminate and oxynitride glasses", "design": {"Al": 0, "Mg": 0, "Sr": 40, "La": 0, "Y": 0, "Sc": 0, "Ta": 12, "Ti": 0, "nitrogen": 14}, "nominal_atomic_percent": {"Si": 18.81, "Sr": 15.68, "Ta": 4.7, "O": 52.29, "N": 8.51}, "method": "One small cell of this glass, which a learned potential quenched from the melt. r²SCAN in the DFT code relaxed the atoms without spin, in a cell whose volume the potential had set, and HSE06 was run on the result. A gap lies between a cell's highest filled and lowest empty levels at Γ, so tail and defect states count. The formation energy is from the elements' crystals and O₂ and N₂ molecules, with no correction. The quench is many orders of magnitude faster than any real melt's, and the glass has no hydrogen or pores, so a deposited film may be denser or lighter. This composition may crystallise, unmix or lose nitrogen when it is really melted.", "check_against_measurements": "None of these values has been checked against measurements.", "atoms_in_the_cell": {"N": 7, "O": 42, "Si": 16, "Sr": 13, "Ta": 3}, "shows_crystalline_order": false, "formation_energy_ev_per_atom": -2.822, "r2scan_gap_ev": 3.788, "hse06_gap_ev": 4.744, "relaxation": {"converged": true, "steps": 7, "energy_change_ev": -0.157, "largest_force_left_ev_per_angstrom": 0.042}, "structure_from_the_learned_potential": {"cubic_cell_side_angstrom": 10.68, "positions_angstrom": {"N": [[0.222, 7.695, 2.318], [0.335, 8.847, 5.051], [0.213, 6.25, 7.42], [1.854, 3.078, 3.891], [6.844, 6.784, 7.795], [8.824, 9.059, 2.983], [0.018, 3.779, 8.822]], "O": [[5.746, 1.888, 0.505], [9.021, 2.338, 10.488], [2.576, 0.24, 0.687], [0.594, 8.739, 7.977], [7.068, 4.268, 8.935], [0.479, 10.526, 2.993], [8.76, 4.718, 6.954], [5.284, 9.816, 1.2], [0.053, 5.261, 3.986], [4.948, 10.428, 7.452], [2.555, 10.076, 6.241], [9.801, 2.785, 4.274], [4.259, 2.675, 2.855], [2.781, 2.645, 9.966], [0.347, 5.009, 1.342], [2.698, 0.482, 8.619], [0.574, 1.196, 9.984], [2.836, 8.854, 3.826], [8.559, 7.214, 5.67], [5.103, 10.648, 4.698], [3.441, 8.553, 8.348], [1.779, 7.086, 10.088], [4.559, 6.901, 1.082], [0.528, 3.869, 6.178], [6.365, 8.774, 5.97], [6.364, 3.002, 4.323], [7.202, 0.588, 6.38], [7.064, 0.837, 2.215], [9.454, 1.319, 8.117], [5.622, 6.531, 3.593], [5.726, 4.599, 1.693], [5.008, 2.49, 6.835], [6.334, 4.683, 6.277], [8.904, 6.235, 2.322], [3.416, 5.183, 2.731], [3.051, 5.583, 8.067], [7.142, 10.499, 10.196], [4.099, 4.19, 5.058], [7.952, 3.453, 2.188], [8.682, 8.859, 7.456], [8.6, 7.932, 0.323], [2.354, 7.477, 6.122]], "Si": [[2.244, 1.148, 10.105], [10.605, 5.994, 2.508], [0.442, 3.691, 4.515], [10.502, 9.098, 3.38], [9.124, 7.854, 1.839], [6.295, 0.34, 0.802], [7.518, 7.898, 6.762], [10.363, 4.616, 7.423], [5.474, 3.404, 5.63], [2.087, 8.814, 5.234], [10.121, 2.254, 9.288], [7.264, 5.146, 7.625], [3.377, 10.036, 7.674], [4.9, 5.888, 2.29], [5.879, 10.446, 6.066], [3.318, 3.782, 3.617]], "Sr": [[4.608, 6.582, 5.98], [9.44, 0.85, 5.807], [6.263, 9.024, 3.323], [2.653, 8.542, 1.257], [9.554, 1.569, 2.081], [2.724, 3.154, 7.547], [6.795, 1.809, 8.631], [6.048, 8.095, 10.072], [2.91, 0.632, 3.222], [8.7, 4.702, 0.142], [8.077, 4.932, 4.294], [2.443, 4.829, 0.181], [9.53, 9.861, 9.547]], "Ta": [[6.227, 2.774, 2.259], [1.973, 7.106, 8.253], [10.243, 7.882, 6.618]]}}, "structure_relaxed_by_dft": {"cubic_cell_side_angstrom": 10.68, "positions_angstrom": {"N": [[0.236, 7.673, 2.282], [0.367, 8.789, 4.998], [0.233, 6.262, 7.426], [1.869, 3.097, 3.928], [6.839, 6.798, 7.752], [8.852, 9.098, 2.94], [0.023, 3.793, 8.854]], "O": [[5.731, 1.877, 0.529], [9.011, 2.356, 10.501], [2.592, 0.206, 0.625], [0.549, 8.793, 7.905], [7.092, 4.305, 8.932], [0.536, 10.498, 2.944], [8.779, 4.726, 6.95], [5.292, 9.791, 1.193], [0.046, 5.263, 4.02], [4.884, 10.401, 7.432], [2.547, 10.066, 6.186], [9.828, 2.758, 4.313], [4.263, 2.698, 2.863], [2.795, 2.644, 9.957], [0.325, 4.97, 1.377], [2.63, 0.529, 8.556], [0.558, 1.22, 10.016], [2.886, 8.844, 3.798], [8.567, 7.237, 5.645], [5.106, 0.023, 4.698], [3.319, 8.601, 8.395], [1.699, 7.069, 10.071], [4.566, 6.871, 1.041], [0.543, 3.86, 6.212], [6.364, 8.807, 5.955], [6.386, 2.973, 4.339], [7.16, 0.617, 6.45], [7.017, 0.816, 2.261], [9.449, 1.341, 8.142], [5.631, 6.555, 3.551], [5.755, 4.59, 1.715], [5.017, 2.49, 6.841], [6.357, 4.673, 6.269], [8.905, 6.228, 2.359], [3.418, 5.192, 2.727], [3.046, 5.584, 8.122], [7.176, 10.515, 10.24], [4.137, 4.193, 5.057], [7.947, 3.407, 2.212], [8.679, 8.886, 7.421], [8.522, 7.885, 0.351], [2.421, 7.474, 6.119]], "Si": [[2.229, 1.151, 10.079], [10.602, 5.974, 2.532], [0.449, 3.694, 4.55], [10.535, 9.09, 3.343], [9.123, 7.839, 1.843], [6.286, 0.334, 0.823], [7.518, 7.921, 6.727], [10.377, 4.628, 7.444], [5.492, 3.391, 5.638], [2.121, 8.778, 5.198], [10.113, 2.272, 9.312], [7.279, 5.158, 7.61], [3.302, 10.05, 7.649], [4.907, 5.88, 2.268], [5.843, 10.481, 6.082], [3.329, 3.801, 3.631]], "Sr": [[4.648, 6.581, 5.9], [9.403, 0.839, 5.862], [6.275, 9.06, 3.333], [2.662, 8.517, 1.241], [9.54, 1.506, 2.089], [2.731, 3.151, 7.538], [6.808, 1.846, 8.681], [6.092, 8.104, 10.101], [2.93, 0.64, 3.212], [8.694, 4.718, 0.164], [8.098, 4.891, 4.305], [2.378, 4.799, 0.162], [9.532, 9.847, 9.54]], "Ta": [[6.221, 2.752, 2.288], [1.98, 7.093, 8.264], [10.254, 7.883, 6.586]]}}, "run_times": ["a learned potential's quench at 7 K/ps in LAMMPS, 4 melts to a run, 4 runs (399 to 403 atoms): 2,641 to 2,689 s each on 4 vCPUs (AMD EPYC).", "a learned potential's quench of 6 small cells in LAMMPS (81 atoms): 314 s on 4 vCPUs (AMD EPYC).", "r²SCAN relaxation, 6 runs (77 to 84 atoms): 45 to 109 s each on 16 vCPUs (Intel Xeon).", "r²SCAN single point, 6 runs (77 to 84 atoms): 6 to 13 s each on 16 vCPUs (Intel Xeon).", "HSE06 single point, 6 runs (77 to 84 atoms): 13 to 25 s each on 16 vCPUs (AMD EPYC, Intel Xeon)."]}